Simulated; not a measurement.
{"formula": "CdHf(BO3)2", "space_group": "R-3", "property": "effective masses", "method": {"name": "r²SCAN without spin–orbit coupling or phonons, as the bare bands' conductivity masses, averaged over each edge's carriers at 300 K", "program": "The DFT code and BoltzTraP2 26.3.1", "known_error": "In our tests against HSE06 with spin–orbit coupling, r²SCAN's mean masses were 8% off for the electrons of 12 semiconductors and 13% off for the holes of nine, which were mostly too light."}, "notes": ["A carrier's mass is the harmonic mean over directions.", "The distance to the next band is the least at one k-point, among the states within 0.1 eV of the edge.", "Coordinates of k are in the reciprocal axes of the conventional cell.", "The remaining notes are on the crystal's structure and ground state.", "The gap in r²SCAN is typically 20 to 30% too narrow, by our tests."], "values": {"electron_mass_mₑ": 0.6, "electron_masses_by_direction_mₑ": {"in the ab plane": 0.58, "along c": 0.65}, "electron_density_of_states_mass_mₑ": 0.59, "effective_density_of_conduction_states_at_300_K_per_cm3": 1.1e+19, "conduction_bottom_at": "Γ", "distance_to_the_next_conduction_band_eV": 1.39, "hole_mass_mₑ": 1.3, "hole_masses_by_direction_mₑ": {"in the ab plane": 1.1, "along c": 2.2}, "hole_density_of_states_mass_mₑ": 3.0, "effective_density_of_valence_states_at_300_K_per_cm3": 1.3e+20, "valence_top_at": "zone-boundary point k = (0.5, 0, 0.5)", "distance_to_the_next_valence_band_eV": 0.51}, "structure": {"cell": {"a": 4.899, "c": 15.693}, "sites": [["Cd", "3a", 0, 0, 0], ["Hf", "3b", 0, 0, 0.5], ["B", "6c", 0, 0, 0.2455], ["O", "18f", 0.0291, 0.2942, 0.2451]], "relaxed_in": "r²SCAN", "starting_structure": "a guess, made by putting other elements into another crystal's structure, and relaxing or resizing it with learned potentials"}, "ground_state": {"method": "r²SCAN", "program": "dft", "energy_above_hull_meV_per_atom": 0, "magnetic_order": "none"}, "run_times": {"this_property": ["r²SCAN single point with band energies (10 atoms, 98 k-points, bands at 114 k-points): 9 s on 4 vCPUs (AMD EPYC).", "r²SCAN single point with band energies, 4 runs (10 atoms, 98 k-points): from 6 s (bands at 294 k-points) to 9 s (bands at 320 k-points) on 16 vCPUs (AMD EPYC), summing to 30 s.", "BoltzTraP2, band interpolation and Boltzmann transport (10 atoms, 3 bands, 626 irreducible k-points): 9 s on 4 vCPUs (Intel Xeon).", "Together these used 9.2 vCPU-minutes."]}}